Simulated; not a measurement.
{"material": "I4/mmm WSi₂(001) on Pa-3 PtP₂(110)", "family": "metals on semiconductors and insulators", "design": {"substrate": "PtP2", "film": "WSi2", "fit": 1}, "method": "One abrupt interface between two stoichiometric slabs in vacuum, at 0 K, with the film strained to the substrate. Indices are on the axes of each space group's standard setting. Each crystal was relaxed beforehand in r²SCAN+rVV10 in VASP. The learned potential PET-MAD ranked its faces and endings, and with D3 chose the arrangement, and but for magnetic metals and some other magnets set the film's thinning and inner displacements and each slab's far face, which DFT holds as they are. r²SCAN+rVV10 in our DFT code (PAW, 480 eV, dipole correction) relaxed up to 6 Å on each side of the interface, and the same atoms of each slab alone, for up to three pairs of endings. The values are those of the pair with the highest work of separation less the cost of its two cuts, which is the potential's less what the bare slabs gain in DFT. Band edges are those of the unstrained bulk crystals in HSE06, plus any spin–orbit shift from r²SCAN in VASP, lined up by the atoms' potentials in each slab's middle, and followed to the interface along any field there.", "check_against_measurements": {"summary": "The barriers were compared with published measurements on 249 pairs, whatever face was measured and with a pair's two barriers related by its measured gap, and were 0.45 eV off for electrons and 0.53 for holes (root mean square), with the largest misses on wide gaps. Their differences between two substrates under one metal beat predicting none, though for electrons only narrowly without the gaps of over 5 eV, but those between two metals on one substrate didn't: they were 0.44 eV off against 0.38, though 70% of those measured at 0.2 eV or more had the right sign. The works were compared with those of 62 pairs, mostly from liquid drops on ceramics or glass and then raised by 28% (the median by which the solid metals' calculated surface energies exceed their liquids' measured surface tensions), and were 0.76 J/m² too high on average, most of all on nitrides, SiC and diamond, and their differences were worse than predicting none (1.04 against 0.54 J/m²). The dipole is unchecked. Where two metals' barriers were calculated to differ by 0.65 eV or more, the measured difference was typically a third of that, so a ranking of metals is the calculation's, and may not hold in real contacts. The 25 electron barriers that were calculated at 0.6 eV or less, with 1.5 eV or more for holes, were 0.5 eV too low on average. About a fifth of the library was added after this comparison: most of its magnets, ordered alloys and semimetals, every crystal of over 24 atoms, and those with Pr, Nd or a noble gas. Eleven electron barriers with those metals, seven of them Cr's, were then 0.77 eV off, or 0.43 without Cr on BN, which was 2.2 eV too low. Three more were stopped unfinished.", "properties": {"electron barrier": {"bar": "missed, with an error in a change of substrate of 0.63 eV, against a bar of 0.40 and 1.31 for predicting no change", "least_change_taken_as_resolved": "0.65 eV"}, "hole barrier": {"bar": "missed, with an error in a change of substrate of 0.80 eV, against a bar of 0.40 and 1.71 for predicting no change", "least_change_taken_as_resolved": "0.8 eV"}}, "failed": {"a barrier's change between two metals on one substrate": "an error of 0.44 eV, against a bar of 0.40 and 0.38 for predicting no change", "work of separation": "an error in a change of 1.04 J/m², against a bar of 0.45 and 0.54 for predicting no change"}}, "known_limit": "Against measurements of liquid metals on crystals with a gap, this method's works of separation did worse than predicting no change. They are those of ideal, clean faces, and can be many times the measured ones, above all on diamond, SiC and nitrides.", "warnings": ["Nothing tests how far the two crystals would react in time, or whether this interface could be grown. Other faces, endings or oxygen contents can give very different values."], "caution": "Some of these results are doubtful; see the notes after them.", "substrate": {"formula": "PtP2", "space_group": "Pa-3", "lattice_lengths_A": [5.713, 5.713, 5.713], "face": "(110)", "cells_in_the_ending": 1, "outer_planes_before_relaxing": "P, Pt₂P₂ at 0.9 Å, P₂ at 1.9 Å, Pt₂P₂ at 2.9 Å (the cut goes through a plane of P₂, and leaves it partly filled, with P)", "on_the_relaxed_bare_face": "each element's outermost atom lies at a depth of 0.0 Å for P and 1.0 Å for Pt", "hse06_gap_eV": 1.76, "r2scan_rvv10_gap_without_spin_orbit_coupling_eV": 1.41, "spin_orbit_coupling_included": true, "bare_ionisation_energy_eV": 5.84, "bare_electron_affinity_eV": 4.08}, "film": {"formula": "WSi2", "space_group": "I4/mmm", "lattice_lengths_A": [3.204, 3.204, 7.795], "face": "(001)", "cells_in_the_ending": 1, "outer_planes_before_relaxing": "Si, W at 1.3 Å, Si at 2.6 Å", "on_the_relaxed_bare_face": "each element's outermost atom lies at a depth of 0.0 Å for Si and 1.3 Å for W", "note": "The lattice lengths are the unstrained crystal's, and the bare levels the strained film's.", "bare_work_function_eV": 4.62}, "fit": "9 cells of WSi₂(001) on 2 of PtP₂(110), with [1-30] along [1-11], in 92.3 Å² and 213 atoms; the film is strained by +3.0% and −2.9% in the plane and +0.1% along its normal", "values": {"electron_barrier_eV": 1.0, "hole_barrier_eV": 0.76, "work_of_separation_J_per_m2": 2.83, "shortest_distance_across_A": 2.26, "interface_dipole_eV": -0.45}, "standard_errors": {}, "definitions": {"electron_barrier_eV": "The substrate's conduction edge less the Fermi level.", "hole_barrier_eV": "The Fermi level less the substrate's valence edge.", "work_of_separation_J_per_m2": "The energy to part the interface into two relaxed slabs, with the film still strained.", "shortest_distance_across_A": "The shortest distance between an atom of the substrate and one of the film.", "interface_dipole_eV": "How far joining raises the film's levels against the substrate's, from where a common vacuum level puts them."}, "search": ["the learned potential PET-MAD, with D3's dispersion, relaxed 32 placings, and has a work of separation of 2.77 J/m² for this one", "PtP₂ ends, before relaxing and in one cell of its face, in P, Pt₂P₂ at 0.9 Å, P₂ at 1.9 Å, Pt₂P₂ at 2.9 Å (the cut goes through a plane of P₂, and leaves it partly filled, with P)", "WSi₂ ends, before relaxing and in one cell of its face, in Si, W at 1.3 Å, Si at 2.6 Å"], "other_endings": [], "bonding": "shortest distance across 2.26 Å (Si–P, the film's atom first); contacts within 1.17 times their covalent radii and 0.7 Å of both atoms' shortest: Si–P 7.6 per nm² at 2.26–2.31 Å, Si–Pt 5.4 per nm² at 2.36–2.55 Å, W–P 2.2 per nm² at 2.53–2.56 Å", "structure": {"cell_A": [[5.713, 8.079, 0.0], [-5.713, 8.079, 0.0], [0.0, 0.0, 48.0]], "symbols": "P Pt Pt P P P P Pt Pt P P P P Pt Pt P P P P Pt Pt P P P P Pt Pt P P P P Pt Pt P P P P Pt Pt P P P P Pt Pt P P P P Pt Pt P P P P Pt Pt P P P P Pt Pt P P P P Pt Pt P P P P Pt Pt P P P P Pt Pt P P P P Pt Pt P P P P Pt Pt P P P P Pt Pt P P P P Pt Pt P P P P Pt Pt P P P P Pt Pt P P P P Pt Pt P P P P Pt Pt P P P Si W Si Si W Si Si W Si Si W Si Si W Si Si W Si Si W Si Si W Si Si W Si Si W Si Si W Si Si W Si Si W Si Si W Si Si W Si Si W Si Si W Si Si W Si Si W Si Si W Si Si W Si Si W Si Si W Si Si W Si Si W Si Si W Si Si W Si", "substrate_atoms": 132, "positions_from_the_learned_potential_A": [[-2.16, 8.99, 7.26], [0.05, 3.97, 8.26], [-0.11, 0.21, 8.23], [2.21, 4.77, 7.97], [-2.12, 11.1, 8.2], [-3.52, 8.16, 8.86], [-0.63, 14.19, 9.03], [-2.87, 10.09, 10.24], [2.87, 6.04, 9.99], [-0.65, 9.24, 10.21], [0.66, 2.87, 10.14], [0.62, 6.07, 10.88], [-2.23, 12.15, 11.23], [-0.0, 16.13, 12.13], [-0.0, 4.06, 12.1], [-3.5, 8.92, 12.16], [3.48, 7.16, 12.09], [2.23, 4.04, 13.0], [-0.63, 10.1, 13.25], [2.86, 6.06, 14.14], [-2.86, 10.1, 14.14], [-0.63, 13.25, 14.14], [0.63, 6.95, 14.14], [0.63, 2.02, 15.02], [-2.23, 8.08, 15.27], [0.0, 4.04, 16.16], [0.0, 0.0, 16.16], [2.23, 4.93, 16.16], [-2.23, 11.23, 16.16], [-3.48, 8.08, 17.04], [-0.63, 14.14, 17.29], [-2.86, 10.1, 18.18], [2.86, 6.06, 18.18], [-0.63, 9.21, 18.18], [0.63, 2.91, 18.18], [0.63, 6.06, 19.06], [-2.23, 12.12, 19.31], [0.0, 0.0, 20.19], [0.0, 4.04, 20.19], [-3.48, 8.97, 20.19], [3.48, 7.19, 20.19], [2.23, 4.04, 21.08], [-0.63, 10.1, 21.33], [2.86, 6.06, 22.21], [-2.86, 10.1, 22.21], [-0.63, 13.25, 22.21], [0.63, 6.95, 22.21], [0.63, 2.02, 23.1], [-2.23, 8.08, 23.35], [-0.0, 4.04, 24.19], [-0.0, 0.0, 24.23], [2.23, 4.91, 24.22], [-2.23, 11.22, 24.25], [-3.49, 8.09, 25.13], [-0.62, 14.11, 25.38], [-2.87, 10.12, 26.3], [2.86, 6.03, 26.23], [-0.64, 9.24, 26.24], [0.64, 2.94, 26.2], [0.63, 6.09, 27.06], [-2.21, 12.1, 27.57], [5.6, 8.01, 28.16], [0.01, 4.11, 28.13], [-3.65, 8.92, 28.25], [3.45, 7.18, 28.16], [2.01, 4.28, 29.26], [3.56, 8.99, 7.26], [0.05, 12.05, 8.26], [-0.11, 8.29, 8.23], [2.21, 12.85, 7.97], [-2.12, 3.02, 8.2], [2.2, 8.16, 8.86], [-0.63, 6.11, 9.03], [2.84, 10.09, 10.24], [-2.84, 6.04, 9.99], [-0.65, 1.16, 10.21], [0.66, 10.95, 10.14], [0.62, 14.15, 10.88], [-2.23, 4.07, 11.23], [-0.0, 8.06, 12.13], [-0.0, 12.14, 12.1], [2.22, 8.92, 12.16], [-2.24, 7.16, 12.09], [2.23, 12.12, 13.0], [-0.63, 2.02, 13.25], [-2.86, 6.06, 14.14], [2.86, 10.1, 14.14], [-0.63, 5.17, 14.14], [0.63, 15.03, 14.14], [0.63, 10.1, 15.02], [3.48, 8.08, 15.27], [-0.0, 12.12, 16.16], [0.0, 8.08, 16.16], [2.23, 13.01, 16.16], [3.48, 11.23, 16.16], [2.23, 8.08, 17.04], [-0.63, 6.06, 17.29], [2.86, 10.1, 18.18], [-2.86, 6.06, 18.18], [-0.63, 1.13, 18.18], [0.63, 10.99, 18.18], [0.63, 14.14, 19.06], [-2.23, 4.04, 19.31], [0.0, 8.08, 20.19], [-0.0, 12.12, 20.19], [2.23, 8.97, 20.19], [-2.23, 7.19, 20.19], [2.23, 12.12, 21.08], [-0.63, 2.02, 21.33], [-2.86, 6.06, 22.21], [2.86, 10.1, 22.21], [-0.63, 5.17, 22.21], [0.63, 15.03, 22.21], [0.63, 10.1, 23.1], [3.48, 8.08, 23.35], [-0.0, 12.12, 24.24], [-0.01, 8.09, 24.22], [-3.49, 4.93, 24.25], [-2.23, 3.17, 24.22], [2.22, 8.07, 25.1], [-0.65, 6.06, 25.32], [2.85, 10.12, 26.23], [-2.87, 6.05, 26.3], [-0.63, 1.19, 26.22], [0.61, 10.99, 26.28], [0.63, 14.09, 27.17], [-2.19, 4.03, 27.43], [0.06, 8.09, 28.16], [0.03, 12.12, 28.4], [2.23, 8.94, 28.16], [-2.17, 7.29, 28.28], [2.35, 11.89, 29.35], [-0.26, 4.06, 40.74], [-2.48, 4.51, 39.45], [-0.26, 4.06, 38.21], [-2.48, 4.51, 36.91], [-0.26, 4.06, 35.62], [-2.48, 4.51, 34.32], [-0.26, 4.05, 32.97], [-2.55, 4.56, 31.7], [-0.35, 4.09, 30.45], [2.28, 5.86, 40.74], [0.06, 6.31, 39.45], [2.28, 5.86, 38.21], [0.06, 6.31, 36.91], [2.28, 5.86, 35.62], [0.06, 6.3, 34.31], [2.25, 5.82, 32.95], [0.03, 6.31, 31.78], [2.76, 6.21, 30.11], [4.82, 7.65, 40.74], [2.6, 8.1, 39.45], [4.82, 7.65, 38.21], [2.6, 8.1, 36.91], [4.82, 7.65, 35.62], [2.6, 8.1, 34.33], [4.82, 7.67, 33.03], [2.59, 8.07, 31.81], [4.95, 7.63, 30.46], [-4.06, 9.45, 40.74], [-0.58, 1.82, 39.45], [-4.07, 9.45, 38.21], [-0.58, 1.82, 36.91], [-4.07, 9.45, 35.62], [-0.58, 1.83, 34.3], [-4.06, 9.47, 33.01], [-0.59, 1.82, 31.68], [-3.99, 9.41, 30.45], [-1.53, 11.24, 40.74], [1.96, 3.61, 39.45], [-1.53, 11.24, 38.21], [1.96, 3.61, 36.91], [-1.53, 11.24, 35.62], [1.97, 3.61, 34.32], [-1.51, 11.24, 33.02], [2.01, 3.56, 31.68], [-1.36, 11.28, 30.44], [1.01, 13.04, 40.74], [-1.21, 13.49, 39.45], [1.01, 13.04, 38.21], [-1.21, 13.49, 36.91], [1.01, 13.04, 35.62], [-1.23, 13.49, 34.34], [1.01, 13.04, 33.04], [-1.22, 13.51, 31.83], [0.82, 13.18, 30.5], [-2.16, 6.75, 40.74], [-4.38, 7.2, 39.45], [-2.16, 6.75, 38.21], [-4.39, 7.2, 36.91], [-2.16, 6.76, 35.62], [-4.38, 7.21, 34.33], [-2.15, 6.75, 33.03], [-4.37, 7.22, 31.8], [-2.2, 6.78, 30.48], [0.38, 8.55, 40.74], [-1.85, 9.0, 39.45], [0.38, 8.55, 38.21], [-1.85, 9.0, 36.91], [0.38, 8.55, 35.62], [-1.84, 9.0, 34.32], [0.38, 8.55, 33.03], [-1.82, 9.01, 31.79], [0.36, 8.52, 30.47], [2.92, 10.35, 40.74], [0.69, 10.79, 39.45], [2.92, 10.34, 38.21], [0.69, 10.79, 36.91], [2.91, 10.35, 35.62], [0.7, 10.79, 34.32], [2.93, 10.36, 32.95], [0.71, 10.79, 31.79], [2.92, 9.89, 30.15]], "relaxed_positions_A": [[-2.16, 8.99, 7.26], [0.05, 3.97, 8.26], [-0.11, 0.21, 8.23], [2.21, 4.77, 7.97], [-2.12, 11.1, 8.2], [-3.52, 8.16, 8.86], [-0.63, 14.19, 9.03], [-2.87, 10.09, 10.24], [2.87, 6.04, 9.99], [-0.65, 9.24, 10.21], [0.66, 2.87, 10.14], [0.62, 6.07, 10.88], [-2.23, 12.15, 11.23], [-0.0, 16.13, 12.13], [-0.0, 4.06, 12.1], [-3.5, 8.92, 12.16], [3.48, 7.16, 12.09], [2.23, 4.04, 13.0], [-0.63, 10.1, 13.25], [2.86, 6.06, 14.14], [-2.86, 10.1, 14.14], [-0.63, 13.25, 14.14], [0.63, 6.95, 14.14], [0.63, 2.02, 15.02], [-2.23, 8.08, 15.27], [0.0, 4.04, 16.16], [0.0, 0.0, 16.16], [2.23, 4.93, 16.16], [-2.23, 11.23, 16.16], [-3.48, 8.08, 17.04], [-0.63, 14.14, 17.29], [-2.86, 10.1, 18.18], [2.86, 6.06, 18.18], [-0.63, 9.21, 18.18], [0.63, 2.91, 18.18], [0.63, 6.06, 19.06], [-2.23, 12.12, 19.31], [0.0, 0.0, 20.19], [0.0, 4.04, 20.19], [-3.48, 8.97, 20.19], [3.48, 7.19, 20.19], [2.23, 4.04, 21.08], [-0.63, 10.1, 21.33], [2.86, 6.06, 22.21], [-2.86, 10.1, 22.21], [-0.63, 13.25, 22.21], [0.63, 6.95, 22.21], [0.63, 2.02, 23.1], [-2.23, 8.08, 23.35], [-0.01, 4.04, 24.2], [0.0, 0.0, 24.24], [2.22, 4.91, 24.22], [-2.23, 11.22, 24.26], [-3.49, 8.08, 25.14], [-0.61, 14.12, 25.4], [-2.87, 10.11, 26.3], [2.85, 6.02, 26.22], [-0.64, 9.23, 26.27], [0.62, 2.95, 26.2], [0.66, 6.08, 27.1], [-2.23, 12.09, 27.57], [5.6, 8.04, 28.17], [-0.01, 4.09, 28.14], [-3.64, 8.93, 28.27], [3.47, 7.19, 28.13], [2.01, 4.29, 29.28], [3.56, 8.99, 7.26], [0.05, 12.05, 8.26], [-0.11, 8.29, 8.23], [2.21, 12.85, 7.97], [-2.12, 3.02, 8.2], [2.2, 8.16, 8.86], [-0.63, 6.11, 9.03], [2.84, 10.09, 10.24], [-2.84, 6.04, 9.99], [-0.65, 1.16, 10.21], [0.66, 10.95, 10.14], [0.62, 14.15, 10.88], [-2.23, 4.07, 11.23], [-0.0, 8.06, 12.13], [-0.0, 12.14, 12.1], [2.22, 8.92, 12.16], [-2.24, 7.16, 12.09], [2.23, 12.12, 13.0], [-0.63, 2.02, 13.25], [-2.86, 6.06, 14.14], [2.86, 10.1, 14.14], [-0.63, 5.17, 14.14], [0.63, 15.03, 14.14], [0.63, 10.1, 15.02], [3.48, 8.08, 15.27], [0.0, 12.12, 16.16], [0.0, 8.08, 16.16], [2.23, 13.01, 16.16], [3.48, 11.23, 16.16], [2.23, 8.08, 17.04], [-0.63, 6.06, 17.29], [2.86, 10.1, 18.18], [-2.86, 6.06, 18.18], [-0.63, 1.13, 18.18], [0.63, 10.99, 18.18], [0.63, 14.14, 19.06], [-2.23, 4.04, 19.31], [0.0, 8.08, 20.19], [0.0, 12.12, 20.19], [2.23, 8.97, 20.19], [-2.23, 7.19, 20.19], [2.23, 12.12, 21.08], [-0.63, 2.02, 21.33], [-2.86, 6.06, 22.21], [2.86, 10.1, 22.21], [-0.63, 5.17, 22.21], [0.63, 15.03, 22.21], [0.63, 10.1, 23.1], [3.48, 8.08, 23.35], [-0.0, 12.12, 24.25], [-0.01, 8.09, 24.22], [-3.49, 4.95, 24.26], [-2.24, 3.17, 24.23], [2.22, 8.07, 25.1], [-0.64, 6.05, 25.35], [2.83, 10.12, 26.23], [-2.87, 6.05, 26.32], [-0.65, 1.19, 26.23], [0.6, 11.01, 26.31], [0.64, 14.09, 27.23], [-2.23, 4.01, 27.46], [0.05, 8.07, 28.19], [-0.01, 12.13, 28.43], [2.22, 8.93, 28.16], [-2.16, 7.29, 28.3], [2.35, 11.88, 29.44], [-0.23, 4.06, 40.8], [-2.46, 4.51, 39.51], [-0.24, 4.06, 38.26], [-2.46, 4.51, 36.96], [-0.24, 4.06, 35.67], [-2.46, 4.5, 34.36], [-0.25, 4.05, 33.01], [-2.52, 4.57, 31.74], [-0.33, 4.08, 30.49], [2.31, 5.85, 40.8], [0.08, 6.3, 39.51], [2.3, 5.85, 38.26], [0.08, 6.3, 36.96], [2.3, 5.85, 35.67], [0.08, 6.3, 34.35], [2.27, 5.81, 32.99], [0.04, 6.33, 31.8], [2.86, 6.24, 30.09], [4.84, 7.65, 40.8], [2.62, 8.1, 39.51], [4.84, 7.65, 38.26], [2.62, 8.1, 36.96], [4.84, 7.65, 35.67], [2.62, 8.09, 34.37], [4.83, 7.66, 33.06], [2.6, 8.06, 31.82], [5.01, 7.6, 30.46], [-4.04, 9.44, 40.8], [-0.55, 1.81, 39.51], [-4.04, 9.44, 38.26], [-0.55, 1.81, 36.96], [-4.05, 9.45, 35.67], [-0.56, 1.82, 34.34], [-4.04, 9.49, 33.05], [-0.56, 1.81, 31.69], [-3.96, 9.43, 30.46], [-1.5, 11.24, 40.8], [1.98, 3.61, 39.51], [-1.51, 11.24, 38.26], [1.98, 3.61, 36.96], [-1.51, 11.24, 35.67], [1.99, 3.61, 34.36], [-1.47, 11.24, 33.05], [2.04, 3.54, 31.69], [-1.35, 11.25, 30.42], [1.04, 13.03, 40.8], [-1.19, 13.48, 39.51], [1.03, 13.03, 38.26], [-1.19, 13.48, 36.96], [1.03, 13.04, 35.67], [-1.21, 13.49, 34.38], [1.02, 13.05, 33.07], [-1.21, 13.5, 31.85], [0.82, 13.26, 30.48], [-2.14, 6.75, 40.8], [-4.36, 7.2, 39.51], [-2.14, 6.75, 38.26], [-4.36, 7.2, 36.96], [-2.14, 6.75, 35.67], [-4.37, 7.21, 34.38], [-2.12, 6.73, 33.07], [-4.33, 7.22, 31.84], [-2.21, 6.78, 30.51], [0.4, 8.55, 40.8], [-1.82, 9.0, 39.51], [0.4, 8.54, 38.26], [-1.82, 8.99, 36.96], [0.4, 8.55, 35.67], [-1.83, 9.0, 34.36], [0.4, 8.57, 33.06], [-1.83, 9.0, 31.83], [0.34, 8.53, 30.49], [2.94, 10.34, 40.8], [0.72, 10.79, 39.51], [2.94, 10.34, 38.26], [0.71, 10.79, 36.96], [2.94, 10.34, 35.67], [0.72, 10.79, 34.36], [2.96, 10.35, 32.98], [0.75, 10.8, 31.79], [3.01, 9.83, 30.14]], "largest_force_eV_per_A": 0.055}, "notes_on_the_results": {"warnings": ["Alone, the slab of PtP₂ has states deep in its gap, as a face that isn't fully reconstructed does. Its bare levels, the dipole and the work may therefore be far from a real surface's, and so may the line-up where the crystals hardly bond."]}, "run_times": ["structure search with the learned potential PET-MAD and D3 (213 atoms): 486 s on 16 vCPUs (AMD EPYC).", "r²SCAN+rVV10 potentials and edges of a bulk crystal in our DFT code (12 atoms): 4 s on 16 vCPUs (AMD EPYC).", "HSE06 band edges of a bulk crystal in our DFT code (12 atoms): 7 s on 16 vCPUs (AMD EPYC).", "r²SCAN+rVV10 relaxation of a slab in our DFT code, 3 runs (81 to 213 atoms): 93 to 833 s each on 16 vCPUs (Intel Xeon).", "r²SCAN+rVV10 single point of a slab in our DFT code (213 atoms): 482 s on 60 vCPUs (Intel Xeon).", "r²SCAN+rVV10 single point of a slab in our DFT code, 2 runs (81 to 132 atoms): 106 to 368 s each on 16 vCPUs (Intel Xeon)."]}